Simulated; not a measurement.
{"series": "Re clusters on 4H-SiC(0001), with one H on each top Si atom", "what_changes": "the number of atoms", "about": "These values are gathered from the members' own records, and the series may have further members that aren't given here. A pair of members is compared in the methods that have both. The methods disagree on it if two put it in opposite orders, each by more than any stated margin, and it's otherwise too close to tell if one is within that margin. Signs are counted likewise. A percentage is null where the mean size is within the margin. Agreement between methods doesn't show that they're right.", "quantities": [{"quantity": "energy per atom over the bulk metal, in eV", "methods_and_checks": ["Slab DFT in our DFT code, on the lowest flat and heaped clusters that a search with learned potentials and DFT found. Each semilocal method relaxed those, and any hybrid's or VASP's values are single points. A positive binding is a gain. One that breaks or much stretches a bond of the slab counts as reacted, and is used only where no other was found, or where most clusters react. A cluster is heaped if an atom sits on top of others, or stands over 1.2 Å above one and clearly further from the slab, so an upright one counts. Any other is called flat, and can be tilted, puckered or even three-dimensional. Either may be a saddle. This method missed our own marks against measurements. In r²SCAN+rVV10, dimers' binding on metals had a median error of 47% (0.09 eV; always guessing the measured median gives 34%), too strong in 6 of 14, with the right sign in 10 of 11 changes over 0.1 eV. Lone atoms' binding, nearly all on metals, had a median error of 26% (0.53 eV; always guessing the measured median gives 15%), too strong in 21 of 26, with the right sign in 48 of 62 changes over 0.1 eV. Whether the flat cluster of six is the lower gave the observed wetting in 50 of 59 pairs, and wrongly said 'wets' in 9 and 'does not wet' in 0, while guessing that metals alone are wetted gets 50. No nitride, silica or passivated face was among these. The search can miss a form's lowest cluster, and the slab, its mesh or a sheet's cell can be too small. A search of twice the effort from another seed, on 25 random pairs whose surface mostly stays intact, ended over 0.1 eV lower for 8 of 129 structures and as much higher for 1 (by at most 1.2 eV, or 11% of that one's binding against free atoms). It found 6 forms that the first hadn't, and missed 3. With a denser mesh (and a metal one layer thicker) or a wider sheet, the binding per atom of 12 clusters of four against free atoms moved by at most 0.09 eV (2%). Heaped less flat moved by at most 0.11 eV (10% of its mean size), but for one case whose new search missed the lowest heap, by 2.0 eV."], "members": [{"member": "2 atoms", "note": "The surface reacts, and a lower structure may well have been missed.", "r²SCAN+rVV10": 3.76, "PBEsol": 3.6, "rev-vdW-DF2": 3.58}, {"member": "3 atoms", "note": "The surface reacts, and a lower structure may well have been missed.", "r²SCAN+rVV10": 3.38, "PBEsol": 3.18, "rev-vdW-DF2": 3.24}], "agreement": {"margin": 0.04, "all methods": {"on_each_member's_sign": {"agree": 2, "disagree": 0}, "on_each_pair's_order": {"agree": 1, "disagree": 0}}, "PBEsol against r²SCAN+rVV10": {"on_each_member's_sign": {"agree": 2, "disagree": 0}, "on_each_pair's_order": {"agree": 1, "disagree": 0}, "mean_difference": -0.18, "mean_absolute_difference_as_percent_of_the_mean_size": 5.0, "mean_absolute_difference_in_changes_between_members_as_percent_of_their_mean_size": 10.5}, "rev-vdW-DF2 against r²SCAN+rVV10": {"on_each_member's_sign": {"agree": 2, "disagree": 0}, "on_each_pair's_order": {"agree": 1, "disagree": 0}, "mean_difference": -0.16, "mean_absolute_difference_as_percent_of_the_mean_size": 4.5, "mean_absolute_difference_in_changes_between_members_as_percent_of_their_mean_size": 10.5}}}]}